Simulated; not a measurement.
{"series": "The ideal strength of B2 crystals in uniaxial strain normal to (1 0 0)", "what_changes": "the crystal", "about": "These values are gathered from the members' own records, and the series may have further members that aren't given here. A pair of members is compared in the methods that have both. The methods disagree on it if two put it in opposite orders, each by more than any stated margin, and it's otherwise too close to tell if one is within that margin. Signs are counted likewise. A percentage is null where the mean size is within the margin. Agreement between methods doesn't show that they're right.", "quantities": [{"quantity": "the peak stress, in GPa", "methods_and_checks": ["The ideal strength is the first peak of the true stress against the engineering strain, along a path that keeps the cell's periodicity and the symmetry that the load leaves. It is an upper bound for a crystal with no defects, and real ones usually fail far below it. Each functional followed its own path in VASP 6.6.1 (a patched build). Values of this sort haven't been checked against measurements."], "members": [{"member": "B2 CoAl", "note": "In r²SCAN the path becomes unstable at about 29.0% strain and 35.6 GPa, which is 85% of its highest stress, by a soft phonon at q = (0.5, 0, 0.5). Beyond that the crystal would leave this path. It may fail there, or turn into a less symmetric form that carries more, which wasn't followed. At the highest stress, r²SCAN has a state with moments of up to 2.03 μB that is 297.9 meV an atom lower. On the same structure its stress is about 26.8 GPa, against 41.7 without spin. That order isn't included.", "r2SCAN": 41.7, "PBEsol": 40.1, "RPBE": 34.4}, {"member": "B2 NiAl", "note": "In r²SCAN the path becomes unstable at about 19.5% strain and 24.5 GPa, which is 69% of its highest stress, by a soft phonon at q = (0.5, 0.5, 0.5). Beyond that the crystal would leave this path. It may fail there, or turn into a less symmetric form that carries more, which wasn't followed. At the highest stress, r²SCAN has a state with moments of up to 0.3 μB that is 1.6 meV an atom lower. On the same structure its stress is about 35.6 GPa, against 35.5 without spin.", "r2SCAN": 35.5, "PBEsol": 34.4, "RPBE": 28.9}, {"member": "B2 RuAl", "note": "In r²SCAN the path becomes unstable at about 16.1% strain and 33.5 GPa, which is 88% of its highest stress, by a soft phonon at q = (0.5, 0, 0.5). Beyond that the crystal would leave this path. It may fail there, or turn into a less symmetric form that carries more, which wasn't followed. In PBEsol the structure changes abruptly, or the stress dips, just past 24.0% strain and 35.6 GPa, so its highest stress may be another form's. In RPBE the structure changes abruptly, or the stress dips, just past 21.0% strain and 31.8 GPa, so its highest stress may be another form's. The functionals peak at very different strains, so they may not fail in the same way. At the highest stress, r²SCAN has a state with moments of up to 0.89 μB that is 28.6 meV an atom lower. On the same structure its stress is about 29.7 GPa, against 38.1 without spin.", "r2SCAN": 38.1, "PBEsol": 39.9, "RPBE": 34.9}, {"member": "B2 RuSi", "note": "In r²SCAN the path becomes unstable at about 9.2% strain and 34.5 GPa, which is 71% of its highest stress, by a soft phonon at q = (0, 0.5, 0.5). Beyond that the crystal would leave this path. It may fail there, or turn into a less symmetric form that carries more, which wasn't followed. At the highest stress, r²SCAN has a state with moments of up to 0.7 μB that is 8.5 meV an atom lower. On the same structure its stress is about 45.3 GPa, against 48.6 without spin.", "r2SCAN": 48.6, "PBEsol": 48.8, "RPBE": 42.4}], "agreement": {"margin": 0.2, "all methods": {"on_each_member's_sign": {"agree": 4, "disagree": 0}, "on_each_pair's_order": {"agree": 5, "disagree": 1}}, "PBEsol against r2SCAN": {"on_each_member's_sign": {"agree": 4, "disagree": 0}, "on_each_pair's_order": {"agree": 5, "disagree": 0, "too_close_to_tell": 1}, "mean_difference": -0.175, "mean_absolute_difference_as_percent_of_the_mean_size": 2.9, "mean_absolute_difference_in_changes_between_members_as_percent_of_their_mean_size": 26.8}, "RPBE against r2SCAN": {"on_each_member's_sign": {"agree": 4, "disagree": 0}, "on_each_pair's_order": {"agree": 5, "disagree": 1}, "mean_difference": -5.83, "mean_absolute_difference_as_percent_of_the_mean_size": 14.2, "mean_absolute_difference_in_changes_between_members_as_percent_of_their_mean_size": 29.6}}}, {"quantity": "the strain at the peak, in per cent", "methods_and_checks": ["The ideal strength is the first peak of the true stress against the engineering strain, along a path that keeps the cell's periodicity and the symmetry that the load leaves. It is an upper bound for a crystal with no defects, and real ones usually fail far below it. Each functional followed its own path in VASP 6.6.1 (a patched build). Values of this sort haven't been checked against measurements."], "members": [{"member": "B2 CoAl", "note": "In r²SCAN the path becomes unstable at about 29.0% strain and 35.6 GPa, which is 85% of its highest stress, by a soft phonon at q = (0.5, 0, 0.5). Beyond that the crystal would leave this path. It may fail there, or turn into a less symmetric form that carries more, which wasn't followed. At the highest stress, r²SCAN has a state with moments of up to 2.03 μB that is 297.9 meV an atom lower. On the same structure its stress is about 26.8 GPa, against 41.7 without spin. That order isn't included.", "r2SCAN": 57.0, "PBEsol": 57.0, "RPBE": 57.0}, {"member": "B2 NiAl", "note": "In r²SCAN the path becomes unstable at about 19.5% strain and 24.5 GPa, which is 69% of its highest stress, by a soft phonon at q = (0.5, 0.5, 0.5). Beyond that the crystal would leave this path. It may fail there, or turn into a less symmetric form that carries more, which wasn't followed. At the highest stress, r²SCAN has a state with moments of up to 0.3 μB that is 1.6 meV an atom lower. On the same structure its stress is about 35.6 GPa, against 35.5 without spin.", "r2SCAN": 57.0, "PBEsol": 57.0, "RPBE": 54.0}, {"member": "B2 RuAl", "note": "In r²SCAN the path becomes unstable at about 16.1% strain and 33.5 GPa, which is 88% of its highest stress, by a soft phonon at q = (0.5, 0, 0.5). Beyond that the crystal would leave this path. It may fail there, or turn into a less symmetric form that carries more, which wasn't followed. In PBEsol the structure changes abruptly, or the stress dips, just past 24.0% strain and 35.6 GPa, so its highest stress may be another form's. In RPBE the structure changes abruptly, or the stress dips, just past 21.0% strain and 31.8 GPa, so its highest stress may be another form's. The functionals peak at very different strains, so they may not fail in the same way. At the highest stress, r²SCAN has a state with moments of up to 0.89 μB that is 28.6 meV an atom lower. On the same structure its stress is about 29.7 GPa, against 38.1 without spin.", "r2SCAN": 24.0, "PBEsol": 54.0, "RPBE": 54.0}, {"member": "B2 RuSi", "note": "In r²SCAN the path becomes unstable at about 9.2% strain and 34.5 GPa, which is 71% of its highest stress, by a soft phonon at q = (0, 0.5, 0.5). Beyond that the crystal would leave this path. It may fail there, or turn into a less symmetric form that carries more, which wasn't followed. At the highest stress, r²SCAN has a state with moments of up to 0.7 μB that is 8.5 meV an atom lower. On the same structure its stress is about 45.3 GPa, against 48.6 without spin.", "r2SCAN": 42.0, "PBEsol": 42.0, "RPBE": 39.0}], "agreement": {"margin": 2.0, "all methods": {"on_each_member's_sign": {"agree": 4, "disagree": 0}, "on_each_pair's_order": {"agree": 3, "disagree": 1, "too_close_to_tell": 2}}, "PBEsol against r2SCAN": {"on_each_member's_sign": {"agree": 4, "disagree": 0}, "on_each_pair's_order": {"agree": 4, "disagree": 1, "too_close_to_tell": 1}, "mean_difference": 7.5, "mean_absolute_difference_as_percent_of_the_mean_size": 16.7, "mean_absolute_difference_in_changes_between_members_as_percent_of_their_mean_size": 78.9}, "RPBE against r2SCAN": {"on_each_member's_sign": {"agree": 4, "disagree": 0}, "on_each_pair's_order": {"agree": 3, "disagree": 1, "too_close_to_tell": 2}, "mean_difference": 6.0, "mean_absolute_difference_as_percent_of_the_mean_size": 20.0, "mean_absolute_difference_in_changes_between_members_as_percent_of_their_mean_size": 89.5}}}]}